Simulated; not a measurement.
{"material": "P6₃/mmc AuSn(10-11) on P6₃mc CdS(10-10)", "family": "metals on semiconductors and insulators", "design": {"substrate": "CdS", "film": "AuSn", "fit": 1}, "method": "One abrupt interface between two stoichiometric slabs in vacuum, at 0 K, with the film strained to the substrate. Indices are on the axes of each space group's standard setting. Each crystal was relaxed beforehand in r²SCAN+rVV10 in VASP. The learned potential PET-MAD ranked its faces and endings, and with D3 chose the arrangement, and but for magnetic metals and some other magnets set the film's thinning and inner displacements and each slab's far face, which DFT holds as they are. r²SCAN+rVV10 in our DFT code (PAW, 480 eV, dipole correction) relaxed up to 6 Å on each side of the interface, and the same atoms of each slab alone, for up to three pairs of endings. The values are those of the pair with the highest work of separation less the cost of its two cuts, which is the potential's less what the bare slabs gain in DFT. Band edges are those of the unstrained bulk crystals in HSE06, plus any spin–orbit shift from r²SCAN in VASP, lined up by the atoms' potentials in each slab's middle, and followed to the interface along any field there.", "check_against_measurements": {"summary": "The barriers were compared with published measurements on 249 pairs, whatever face was measured and with a pair's two barriers related by its measured gap, and were 0.45 eV off for electrons and 0.53 for holes (root mean square), with the largest misses on wide gaps. Their differences between two substrates under one metal beat predicting none, though for electrons only narrowly without the gaps of over 5 eV, but those between two metals on one substrate didn't: they were 0.44 eV off against 0.38, though 70% of those measured at 0.2 eV or more had the right sign. The works were compared with those of 62 pairs, mostly from liquid drops on ceramics or glass and then raised by 28% (the median by which the solid metals' calculated surface energies exceed their liquids' measured surface tensions), and were 0.76 J/m² too high on average, most of all on nitrides, SiC and diamond, and their differences were worse than predicting none (1.04 against 0.54 J/m²). The dipole is unchecked. Where two metals' barriers were calculated to differ by 0.65 eV or more, the measured difference was typically a third of that, so a ranking of metals is the calculation's, and may not hold in real contacts. The 25 electron barriers that were calculated at 0.6 eV or less, with 1.5 eV or more for holes, were 0.5 eV too low on average. About a fifth of the library was added after this comparison: most of its magnets, ordered alloys and semimetals, every crystal of over 24 atoms, and those with Pr, Nd or a noble gas. Eleven electron barriers with those metals, seven of them Cr's, were then 0.77 eV off, or 0.43 without Cr on BN, which was 2.2 eV too low. Three more were stopped unfinished.", "properties": {"electron barrier": {"bar": "missed, with an error in a change of substrate of 0.63 eV, against a bar of 0.40 and 1.31 for predicting no change", "least_change_taken_as_resolved": "0.65 eV"}, "hole barrier": {"bar": "missed, with an error in a change of substrate of 0.80 eV, against a bar of 0.40 and 1.71 for predicting no change", "least_change_taken_as_resolved": "0.8 eV"}}, "failed": {"a barrier's change between two metals on one substrate": "an error of 0.44 eV, against a bar of 0.40 and 0.38 for predicting no change", "work of separation": "an error in a change of 1.04 J/m², against a bar of 0.45 and 0.54 for predicting no change"}}, "known_limit": "Against measurements of liquid metals on crystals with a gap, this method's works of separation did worse than predicting no change. They are those of ideal, clean faces, and can be many times the measured ones, above all on diamond, SiC and nitrides.", "warnings": ["Nothing tests how far the two crystals would react in time, or whether this interface could be grown. Other faces, endings or oxygen contents can give very different values."], "substrate": {"formula": "CdS", "space_group": "P6_3mc", "lattice_lengths_A": [4.149, 4.149, 6.761], "face": "(10-10)", "cells_in_the_ending": 1, "outer_planes_before_relaxing": "CdS, CdS at 1.2 Å", "on_the_relaxed_bare_face": "each element's outermost atom lies at a depth of 0.0 Å for S and 0.8 Å for Cd", "hse06_gap_eV": 2.19, "r2scan_rvv10_gap_without_spin_orbit_coupling_eV": 1.59, "spin_orbit_coupling_included": true, "bare_ionisation_energy_eV": 6.74, "bare_electron_affinity_eV": 4.55}, "film": {"formula": "AuSn", "space_group": "P6_3/mmc", "lattice_lengths_A": [4.334, 4.334, 5.586], "face": "(10-11)", "cells_in_the_ending": 1, "outer_planes_before_relaxing": "Au, AuSn at 1.4 Å, Sn at 1.8 Å", "on_the_relaxed_bare_face": "each element's outermost atom lies at a depth of 0.0 Å for Au and 0.6 Å for Sn", "note": "The lattice lengths are the unstrained crystal's, and the bare levels the strained film's.", "bare_work_function_eV": 4.65}, "fit": "2 cells of AuSn(10-11) on 2 of CdS(10-10), with [1-210] along [1-210], in 56.1 Å² and 80 atoms; the film is strained by +0.5% and −4.3% in the plane and +2.9% along its normal", "values": {"electron_barrier_eV": 0.72, "hole_barrier_eV": 1.47, "work_of_separation_J_per_m2": 0.95, "shortest_distance_across_A": 2.42, "interface_dipole_eV": -0.62}, "standard_errors": {}, "definitions": {"electron_barrier_eV": "The substrate's conduction edge less the Fermi level.", "hole_barrier_eV": "The Fermi level less the substrate's valence edge.", "work_of_separation_J_per_m2": "The energy to part the interface into two relaxed slabs, with the film still strained.", "shortest_distance_across_A": "The shortest distance between an atom of the substrate and one of the film.", "interface_dipole_eV": "How far joining raises the film's levels against the substrate's, from where a common vacuum level puts them."}, "search": ["the learned potential PET-MAD, with D3's dispersion, relaxed 32 placings of 2 pairs of endings, and has a work of separation of 0.95 J/m² for this one", "CdS ends, before relaxing and in one cell of its face, in CdS, CdS at 1.2 Å", "AuSn ends, before relaxing and in one cell of its face, in Au, AuSn at 1.4 Å, Sn at 1.8 Å"], "other_endings": ["in the same DFT with AuSn ending in AuSn, Sn at 0.5 Å, Au at 1.8 Å, which ranks 0.14 J/m² behind: electron barrier 0.43 eV, hole barrier 1.76 eV, dipole −0.57 eV and work of separation 0.81 J/m², with a bare work function of 4.41 eV for AuSn and Sn–S nearest across (its joined cell's furthest atom, of Sn, moved 0.32 Å)"], "bonding": "shortest distance across 2.42 Å (Au–S, the film's atom first); contacts within 1.17 times their covalent radii and 0.7 Å of both atoms' shortest: Au–S 3.6 per nm² at 2.42 Å, Au–Cd 3.6 per nm² at 2.81 Å, Sn–Cd 3.6 per nm² at 3.29–3.30 Å", "structure": {"cell_A": [[4.149, 0.0, 0.0], [0.0, 13.522, 0.0], [0.0, 0.0, 46.08]], "symbols": "Cd S Cd S Cd S Cd S Cd S Cd S Cd S Cd S Cd S Cd S Cd S Cd S Cd S Cd S Cd S Cd S Cd S Cd S Cd S Cd S Cd S Cd S Cd S Cd S Sn Au Sn Au Sn Au Sn Au Sn Au Sn Au Sn Au Sn Au Sn Au Sn Au Sn Au Sn Au Sn Au Sn Au Sn Au Sn Au", "substrate_atoms": 48, "positions_from_the_learned_potential_A": [[2.08, 13.07, 7.67], [2.07, 4.02, 6.92], [0.0, 3.36, 8.16], [0.0, 0.77, 8.31], [0.0, 13.47, 10.72], [0.0, 4.18, 10.62], [2.07, 3.38, 11.85], [2.07, 0.84, 11.85], [2.07, 0.0, 14.24], [2.07, 4.22, 14.24], [0.0, 3.38, 15.44], [0.0, 0.84, 15.44], [4.15, 0.0, 17.84], [4.15, 4.22, 17.84], [2.07, 3.38, 19.04], [2.07, 0.84, 19.04], [2.07, 0.0, 21.43], [2.07, 4.22, 21.43], [0.0, 3.41, 22.65], [4.15, 0.87, 22.57], [4.11, 13.5, 24.91], [0.13, 4.22, 25.08], [2.22, 3.56, 26.43], [2.05, 0.94, 26.03], [2.08, 6.3, 7.67], [2.07, 10.78, 6.92], [0.0, 10.13, 8.16], [0.0, 7.54, 8.31], [0.0, 6.71, 10.72], [0.0, 10.94, 10.62], [2.07, 10.14, 11.85], [2.07, 7.6, 11.85], [2.07, 6.76, 14.24], [2.07, 10.98, 14.24], [0.0, 10.14, 15.44], [0.0, 7.6, 15.44], [4.15, 6.76, 17.84], [4.15, 10.98, 17.84], [2.07, 10.14, 19.04], [2.07, 7.6, 19.04], [2.07, 6.76, 21.43], [2.07, 10.98, 21.43], [4.15, 10.18, 22.65], [0.0, 7.63, 22.57], [0.02, 6.73, 24.91], [4.01, 10.98, 25.08], [1.92, 10.32, 26.42], [2.08, 7.69, 26.02], [1.01, 5.18, 39.16], [3.09, 3.21, 38.79], [1.01, 1.47, 38.67], [3.08, 5.78, 37.29], [3.09, 3.33, 35.96], [1.01, 1.46, 35.73], [3.09, 13.07, 35.41], [1.01, 3.8, 34.09], [0.92, 1.25, 32.86], [1.06, 6.12, 32.51], [3.1, 4.23, 32.14], [2.9, 1.71, 30.96], [0.8, 5.86, 29.7], [2.84, 3.98, 29.14], [0.79, 2.17, 29.1], [2.93, 6.48, 27.94], [3.08, 11.95, 39.16], [1.01, 9.97, 38.79], [3.08, 8.23, 38.67], [1.0, 12.54, 37.29], [1.02, 10.09, 35.96], [3.09, 8.22, 35.73], [1.01, 6.31, 35.41], [3.09, 10.56, 34.09], [3.18, 8.02, 32.86], [3.05, 12.87, 32.51], [1.0, 10.99, 32.14], [1.2, 8.47, 30.96], [3.31, 12.62, 29.7], [1.27, 10.74, 29.13], [3.31, 8.92, 29.1], [1.17, 13.25, 27.94]], "relaxed_positions_A": [[2.08, 13.07, 7.67], [2.07, 4.02, 6.92], [0.0, 3.36, 8.16], [0.0, 0.77, 8.31], [0.0, 13.47, 10.72], [0.0, 4.18, 10.62], [2.07, 3.38, 11.85], [2.07, 0.84, 11.85], [2.07, 0.0, 14.24], [2.07, 4.22, 14.24], [0.0, 3.38, 15.44], [0.0, 0.84, 15.44], [4.15, 0.0, 17.84], [4.15, 4.22, 17.84], [2.07, 3.38, 19.04], [2.07, 0.84, 19.04], [2.07, 0.0, 21.43], [2.07, 4.22, 21.43], [0.0, 3.41, 22.66], [4.15, 0.87, 22.57], [4.17, 13.49, 24.92], [0.14, 4.21, 25.08], [2.23, 3.56, 26.45], [2.11, 0.93, 26.03], [2.08, 6.3, 7.67], [2.07, 10.78, 6.92], [0.0, 10.13, 8.16], [0.0, 7.54, 8.31], [0.0, 6.71, 10.72], [0.0, 10.94, 10.62], [2.07, 10.14, 11.85], [2.07, 7.6, 11.85], [2.07, 6.76, 14.24], [2.07, 10.98, 14.24], [0.0, 10.14, 15.44], [0.0, 7.6, 15.44], [4.15, 6.76, 17.84], [4.15, 10.98, 17.84], [2.07, 10.14, 19.04], [2.07, 7.6, 19.04], [2.07, 6.76, 21.43], [2.07, 10.98, 21.43], [4.15, 10.17, 22.66], [0.0, 7.63, 22.57], [-0.03, 6.73, 24.92], [3.99, 10.97, 25.08], [1.9, 10.32, 26.45], [2.03, 7.69, 26.03], [1.01, 5.24, 39.13], [3.09, 3.27, 38.76], [1.01, 1.53, 38.64], [3.09, 5.84, 37.25], [3.1, 3.38, 35.93], [1.02, 1.51, 35.7], [3.09, 13.12, 35.38], [1.02, 3.85, 34.06], [0.91, 1.31, 32.83], [1.04, 6.18, 32.51], [3.09, 4.26, 32.11], [2.86, 1.73, 30.93], [0.73, 5.87, 29.71], [2.76, 3.98, 29.18], [0.72, 2.16, 29.02], [2.86, 6.45, 27.93], [3.09, 12.0, 39.13], [1.02, 10.03, 38.76], [3.09, 8.29, 38.64], [1.01, 12.6, 37.25], [1.02, 10.14, 35.93], [3.1, 8.27, 35.7], [1.02, 6.36, 35.38], [3.09, 10.61, 34.06], [3.2, 8.07, 32.83], [3.07, 12.94, 32.51], [1.02, 11.02, 32.11], [1.26, 8.49, 30.93], [3.39, 12.63, 29.71], [1.36, 10.74, 29.17], [3.4, 8.92, 29.02], [1.26, 13.21, 27.93]], "largest_force_eV_per_A": 0.015}, "run_times": ["structure search with the learned potential PET-MAD and D3 (80 atoms): 137 s on 16 vCPUs (AMD EPYC).", "r²SCAN+rVV10 potentials and edges of a bulk crystal in our DFT code (4 atoms): 5 s on 16 vCPUs (Intel Xeon).", "HSE06 band edges of a bulk crystal in our DFT code (4 atoms): 23 s on 16 vCPUs (Intel Xeon).", "r²SCAN+rVV10 relaxation of a slab in our DFT code, 5 runs (32 to 80 atoms): 56 to 258 s each on 16 vCPUs (AMD EPYC).", "r²SCAN+rVV10 single point of a slab in our DFT code, 5 runs (32 to 80 atoms): 40 to 881 s each on 16 vCPUs (AMD EPYC, Intel Xeon)."]}